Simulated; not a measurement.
{"material": "P6₃/mmc Pr(0001) on I4₁/amd BaCu₂O₂(100)", "family": "metals on semiconductors and insulators", "design": {"substrate": "BaCu2O2", "film": "Pr", "fit": 1}, "method": "One abrupt interface between two stoichiometric slabs in vacuum, at 0 K, with the film strained to the substrate. Indices are on the axes of each space group's standard setting. Each crystal was relaxed beforehand in r²SCAN+rVV10 in VASP. The learned potential PET-MAD ranked its faces and endings, and with D3 chose the arrangement, and but for magnetic metals and some other magnets set the film's thinning and inner displacements and each slab's far face, which DFT holds as they are. r²SCAN+rVV10 in our DFT code (PAW, 480 eV, dipole correction) relaxed up to 6 Å on each side of the interface, and the same atoms of each slab alone, for up to three pairs of endings. The values are those of the pair with the highest work of separation less the cost of its two cuts, which is the potential's less what the bare slabs gain in DFT. Band edges are those of the unstrained bulk crystals in HSE06, plus any spin–orbit shift from r²SCAN in VASP, lined up by the atoms' potentials in each slab's middle, and followed to the interface along any field there.", "check_against_measurements": {"summary": "The barriers were compared with published measurements on 249 pairs, whatever face was measured and with a pair's two barriers related by its measured gap, and were 0.45 eV off for electrons and 0.53 for holes (root mean square), with the largest misses on wide gaps. Their differences between two substrates under one metal beat predicting none, though for electrons only narrowly without the gaps of over 5 eV, but those between two metals on one substrate didn't: they were 0.44 eV off against 0.38, though 70% of those measured at 0.2 eV or more had the right sign. The works were compared with those of 62 pairs, mostly from liquid drops on ceramics or glass and then raised by 28% (the median by which the solid metals' calculated surface energies exceed their liquids' measured surface tensions), and were 0.76 J/m² too high on average, most of all on nitrides, SiC and diamond, and their differences were worse than predicting none (1.04 against 0.54 J/m²). The dipole is unchecked. Where two metals' barriers were calculated to differ by 0.65 eV or more, the measured difference was typically a third of that, so a ranking of metals is the calculation's, and may not hold in real contacts. The 25 electron barriers that were calculated at 0.6 eV or less, with 1.5 eV or more for holes, were 0.5 eV too low on average. About a fifth of the library was added after this comparison: most of its magnets, ordered alloys and semimetals, every crystal of over 24 atoms, and those with Pr, Nd or a noble gas. Eleven electron barriers with those metals, seven of them Cr's, were then 0.77 eV off, or 0.43 without Cr on BN, which was 2.2 eV too low. Three more were stopped unfinished.", "properties": {"electron barrier": {"bar": "missed, with an error in a change of substrate of 0.63 eV, against a bar of 0.40 and 1.31 for predicting no change", "least_change_taken_as_resolved": "0.65 eV"}, "hole barrier": {"bar": "missed, with an error in a change of substrate of 0.80 eV, against a bar of 0.40 and 1.71 for predicting no change", "least_change_taken_as_resolved": "0.8 eV"}}, "failed": {"a barrier's change between two metals on one substrate": "an error of 0.44 eV, against a bar of 0.40 and 0.38 for predicting no change", "work of separation": "an error in a change of 1.04 J/m², against a bar of 0.45 and 0.54 for predicting no change"}}, "known_limit": "Against measurements of liquid metals on crystals with a gap, this method's works of separation did worse than predicting no change. They are those of ideal, clean faces, and can be many times the measured ones, above all on diamond, SiC and nitrides. Our DFT code often warns that a k-mesh, which is shifted off Γ, lacks the crystal's symmetry. For 107 bulk crystals with that warning, the HSE06 gaps were within 0.1 eV of VASP's. Its effect on the slabs is untested.", "warnings": ["The 4f electrons of Pr are held in the core, as for a trivalent atom, by pslibrary's PAW files with an added f projector that was set by agreement with VASP.", "Nothing tests how far the two crystals would react in time, or whether this interface could be grown. Other faces, endings or oxygen contents can give very different values."], "caution": "Some of these results are doubtful; see the notes after them.", "substrate": {"formula": "BaCu2O2", "space_group": "I4_1/amd", "lattice_lengths_A": [5.693, 5.693, 10.027], "face": "(100)", "cells_in_the_ending": 1, "outer_planes_before_relaxing": "Cu, Ba₂Cu₂O₄ at 1.4 Å, Cu₂ at 2.8 Å (the cut goes through a plane of Cu₂, and leaves it partly filled, with Cu)", "on_the_relaxed_bare_face": "each element's outermost atom lies at a depth of 0.0 Å for Cu, 0.3 Å for Ba and 0.3 Å for O", "hse06_gap_eV": 2.58, "r2scan_rvv10_gap_without_spin_orbit_coupling_eV": 1.58, "spin_orbit_coupling_included": true, "bare_ionisation_energy_eV": 4.38, "bare_electron_affinity_eV": 1.79}, "film": {"formula": "Pr", "space_group": "P6_3/mmc", "lattice_lengths_A": [3.727, 3.727, 11.948], "face": "(0001)", "cells_in_the_ending": 1, "outer_planes_before_relaxing": "Pr, Pr at 3.0 Å", "note": "The lattice lengths are the unstrained crystal's, and the bare levels the strained film's.", "bare_work_function_eV": 3.3}, "fit": "9 cells of Pr(0001) on 2 of BaCu₂O₂(100), with [2-1-10] along [010], in 114.2 Å² and 176 atoms; the film is strained by +3.5% and +1.8% in the plane and −2.9% along its normal", "values": {"electron_barrier_eV": 0.15, "hole_barrier_eV": 2.44, "work_of_separation_J_per_m2": 1.47, "shortest_distance_across_A": 2.35, "interface_dipole_eV": 1.36}, "standard_errors": {"electron_barrier_eV": 0.2, "hole_barrier_eV": 0.2, "interface_dipole_eV": 0.2}, "definitions": {"electron_barrier_eV": "The substrate's conduction edge less the Fermi level.", "hole_barrier_eV": "The Fermi level less the substrate's valence edge.", "work_of_separation_J_per_m2": "The energy to part the interface into two relaxed slabs, with the film still strained.", "shortest_distance_across_A": "The shortest distance between an atom of the substrate and one of the film.", "interface_dipole_eV": "How far joining raises the film's levels against the substrate's, from where a common vacuum level puts them.", "standard_errors": "Rough allowances for tied endings, a field in a slab, charge in r²SCAN's bands or a semimetal's gap on the k-mesh. They aren't statistical, and leave out the method's own error."}, "search": ["the learned potential PET-MAD, with D3's dispersion, relaxed 32 placings, and has a work of separation of 1.61 J/m² for this one", "BaCu₂O₂ ends, before relaxing and in one cell of its face, in Cu, Ba₂Cu₂O₄ at 1.4 Å, Cu₂ at 2.8 Å (the cut goes through a plane of Cu₂, and leaves it partly filled, with Cu)", "Pr ends, before relaxing and in one cell of its face, in Pr, Pr at 3.0 Å", "the potential has no spin, and was given La in place of Pr"], "other_endings": [], "bonding": "shortest distance across 2.35 Å (Pr–O, the film's atom first); contacts within 1.17 times their covalent radii and 0.7 Å of both atoms' shortest: Pr–O 7.9 per nm² at 2.35–2.91 Å, Pr–Cu 13.1 per nm² at 2.85–3.17 Å, Pr–Ba 1.8 per nm² at 3.69–3.72 Å", "structure": {"cell_A": [[-11.385, 0.0, 0.0], [-5.693, -10.027, 0.0], [0.0, 0.0, 43.2]], "symbols": "Cu Ba Ba Cu Cu O O O O Cu Cu Ba Ba Cu Cu O O O O Cu Cu Ba Ba Cu Cu O O O O Cu Cu Ba Ba Cu Cu O O O O Cu Cu Ba Ba Cu Cu O O O O Cu Cu Ba Ba Cu Cu O O O O Cu Cu Ba Ba Cu Cu O O O O Cu Cu Ba Ba Cu Cu O O O O Cu Cu Ba Ba Cu Cu O O O O Cu Cu Ba Ba Cu Cu O O O O Cu Cu Ba Ba Cu Cu O O O O Cu Cu Ba Ba Cu Cu O O O O Cu Cu Ba Ba Cu Cu O O O O Cu Cu Ba Ba Cu Cu O O O O Cu Pr Pr Pr Pr Pr Pr Pr Pr Pr Pr Pr Pr Pr Pr Pr Pr Pr Pr Pr Pr Pr Pr Pr Pr Pr Pr Pr Pr Pr Pr Pr Pr Pr Pr Pr Pr", "substrate_atoms": 140, "positions_from_the_learned_potential_A": [[-11.38, -9.51, 7.14], [-8.54, -7.66, 7.51], [-11.38, -5.0, 7.52], [-9.96, -1.37, 7.54], [-7.12, -1.37, 7.54], [-5.69, -7.66, 7.52], [-8.54, -5.19, 7.68], [-8.54, -0.26, 7.72], [-11.39, -2.49, 7.68], [-8.54, -4.02, 9.04], [-5.69, -8.42, 9.26], [-11.39, -2.54, 10.41], [-2.85, -0.07, 10.42], [-7.11, -6.33, 10.36], [-9.97, -6.33, 10.36], [-8.54, -2.73, 10.37], [-11.39, -9.88, 10.44], [-5.69, -5.16, 10.37], [-8.54, -7.48, 10.36], [-5.69, -8.77, 11.86], [-8.54, -3.76, 11.86], [-8.54, -7.52, 13.29], [-5.69, -5.01, 13.29], [-9.96, -1.25, 13.29], [-7.12, -1.25, 13.29], [-5.69, -7.62, 13.29], [-8.54, -4.91, 13.29], [-8.54, -0.1, 13.29], [-11.39, -2.4, 13.29], [-8.54, -3.76, 14.71], [-11.39, -8.77, 14.71], [-11.39, -2.51, 16.13], [-2.85, 0.0, 16.13], [-7.12, -6.27, 16.13], [-9.96, -6.27, 16.13], [-8.54, -2.61, 16.13], [-11.39, -9.92, 16.13], [-5.69, -5.12, 16.13], [-8.54, -7.42, 16.13], [-11.39, -8.77, 17.56], [-8.54, -3.76, 17.56], [-8.54, -7.52, 18.98], [-11.39, -5.01, 18.98], [-9.96, -1.25, 18.98], [-7.12, -1.25, 18.98], [-5.69, -7.62, 18.98], [-8.54, -4.91, 18.98], [-8.54, -0.1, 18.98], [-11.39, -2.4, 18.98], [-8.55, -3.8, 20.44], [-11.39, -8.83, 20.36], [-11.38, -2.4, 21.77], [-8.53, -10.02, 21.81], [-7.14, -6.34, 21.73], [-9.97, -6.11, 21.83], [-8.53, -2.62, 21.86], [-11.38, -9.97, 21.81], [-5.7, -5.19, 21.67], [-8.64, -7.38, 21.81], [-11.39, -8.81, 23.21], [-8.51, -3.69, 23.34], [-8.64, -7.42, 24.51], [-11.39, -4.95, 24.69], [-9.91, -1.23, 24.77], [-6.93, -1.12, 25.05], [-5.71, -7.52, 25.03], [-8.44, -4.76, 24.83], [-8.44, -0.1, 24.66], [-11.38, -2.35, 24.7], [-11.4, -8.46, 26.18], [-5.69, -9.51, 7.14], [-14.23, -7.66, 7.51], [-5.69, -5.0, 7.52], [-4.27, -1.37, 7.54], [-1.43, -1.37, 7.54], [-11.39, -7.66, 7.52], [-14.24, -5.19, 7.68], [-2.85, -0.26, 7.72], [-5.69, -2.49, 7.68], [-2.85, -4.02, 9.04], [-11.39, -8.42, 9.26], [-5.69, -2.54, 10.41], [-8.54, -0.07, 10.42], [-12.8, -6.33, 10.36], [-4.28, -6.33, 10.36], [-2.85, -2.73, 10.37], [-5.7, -9.88, 10.44], [-11.39, -5.16, 10.37], [-14.23, -7.48, 10.36], [-11.39, -8.77, 11.86], [-2.85, -3.76, 11.86], [-14.23, -7.52, 13.29], [-11.39, -5.01, 13.29], [-4.27, -1.25, 13.29], [-1.42, -1.25, 13.29], [-11.39, -7.62, 13.29], [-2.85, -4.91, 13.29], [-2.85, -0.1, 13.29], [-5.69, -2.4, 13.29], [-2.85, -3.76, 14.71], [-5.69, -8.77, 14.71], [-5.69, -2.51, 16.13], [-8.54, 0.0, 16.13], [-12.81, -6.27, 16.13], [-4.27, -6.27, 16.13], [-2.85, -2.61, 16.13], [-5.69, -9.92, 16.13], [-11.39, -5.12, 16.13], [-14.23, -7.42, 16.13], [-5.69, -8.77, 17.56], [-2.85, -3.76, 17.56], [-14.23, -7.52, 18.98], [-5.69, -5.01, 18.98], [-4.27, -1.25, 18.98], [-1.42, -1.25, 18.98], [-11.39, -7.62, 18.98], [-2.85, -4.91, 18.98], [-2.85, -0.1, 18.98], [-5.69, -2.4, 18.98], [-2.83, -3.8, 20.44], [-5.7, -8.6, 20.55], [-5.7, -2.46, 21.64], [-14.24, -10.03, 21.81], [-12.82, -6.11, 21.83], [-4.26, -6.35, 21.73], [-2.86, -2.62, 21.86], [-5.7, -9.72, 22.03], [-11.39, -4.96, 21.91], [-14.14, -7.38, 21.82], [-5.7, -8.65, 23.54], [-2.88, -3.68, 23.34], [-14.15, -7.42, 24.51], [-5.69, -5.03, 24.19], [-4.43, -1.12, 25.05], [-1.46, -1.22, 24.78], [-11.4, -7.5, 24.46], [-2.95, -4.76, 24.82], [-2.92, -0.09, 24.68], [-5.68, -2.47, 25.61], [-5.68, -9.52, 26.06], [-5.62, -4.86, 36.06], [-3.72, -3.71, 33.34], [-3.79, -5.86, 30.32], [-3.64, -3.67, 26.73], [-9.41, -4.86, 36.06], [-7.51, -3.71, 33.34], [-7.56, -5.86, 30.28], [-7.73, -3.67, 26.73], [-13.21, -4.86, 36.06], [-11.31, -3.71, 33.34], [-11.36, -5.4, 30.51], [-11.38, -2.38, 27.34], [-15.11, -8.2, 36.06], [-13.2, -7.06, 33.34], [-13.17, -9.1, 30.61], [-13.06, -6.79, 28.23], [-7.52, -8.2, 36.06], [-5.61, -7.06, 33.34], [-5.59, -9.51, 29.89], [-5.72, -6.99, 27.41], [-11.31, -8.2, 36.06], [-9.41, -7.06, 33.34], [-9.37, -9.17, 30.63], [-9.73, -6.8, 28.23], [-7.52, -1.52, 36.06], [-5.61, -0.37, 33.34], [-5.64, -2.82, 30.25], [-5.67, -0.68, 28.05], [-11.31, -1.52, 36.06], [-9.41, -0.37, 33.34], [-9.2, -2.35, 30.05], [-14.39, -9.92, 27.25], [-3.72, -1.52, 36.06], [-1.82, -0.37, 33.34], [-2.11, -2.38, 30.03], [-8.35, -9.9, 27.26]], "relaxed_positions_A": [[-11.38, -9.51, 7.14], [-8.54, -7.66, 7.51], [-11.38, -5.0, 7.52], [-9.96, -1.37, 7.54], [-7.12, -1.37, 7.54], [-5.69, -7.66, 7.52], [-8.54, -5.19, 7.68], [-8.54, -0.26, 7.72], [-11.39, -2.49, 7.68], [-8.54, -4.02, 9.04], [-5.69, -8.42, 9.26], [-11.39, -2.54, 10.41], [-2.85, -0.07, 10.42], [-7.11, -6.33, 10.36], [-9.97, -6.33, 10.36], [-8.54, -2.73, 10.37], [-11.39, -9.88, 10.44], [-5.69, -5.16, 10.37], [-8.54, -7.48, 10.36], [-5.69, -8.77, 11.86], [-8.54, -3.76, 11.86], [-8.54, -7.52, 13.29], [-5.69, -5.01, 13.29], [-9.96, -1.25, 13.29], [-7.12, -1.25, 13.29], [-5.69, -7.62, 13.29], [-8.54, -4.91, 13.29], [-8.54, -0.1, 13.29], [-11.39, -2.4, 13.29], [-8.54, -3.76, 14.71], [-11.39, -8.77, 14.71], [-11.39, -2.51, 16.13], [-2.85, 0.0, 16.13], [-7.12, -6.27, 16.13], [-9.96, -6.27, 16.13], [-8.54, -2.61, 16.13], [-11.39, -9.92, 16.13], [-5.69, -5.12, 16.13], [-8.54, -7.42, 16.13], [-11.39, -8.77, 17.56], [-8.54, -3.76, 17.56], [-8.54, -7.52, 18.98], [-11.39, -5.01, 18.98], [-9.96, -1.25, 18.98], [-7.12, -1.25, 18.98], [-5.69, -7.62, 18.98], [-8.54, -4.91, 18.98], [-8.54, -0.1, 18.98], [-11.39, -2.4, 18.98], [-8.54, -3.82, 20.45], [-11.38, -8.87, 20.31], [-11.38, -2.44, 21.84], [-8.53, -10.06, 21.88], [-7.13, -6.35, 21.72], [-9.98, -6.2, 21.79], [-8.52, -2.67, 21.88], [-11.38, -10.02, 21.73], [-5.7, -5.2, 21.67], [-8.6, -7.41, 21.77], [-11.38, -8.74, 23.02], [-8.51, -3.65, 23.42], [-8.62, -7.43, 24.51], [-11.39, -4.95, 24.71], [-9.93, -1.26, 24.75], [-6.97, -1.16, 25.11], [-5.7, -7.47, 24.94], [-8.4, -4.72, 24.9], [-8.46, -0.14, 24.66], [-11.38, -2.42, 24.63], [-11.4, -8.48, 25.94], [-5.69, -9.51, 7.14], [-14.23, -7.66, 7.51], [-5.69, -5.0, 7.52], [-4.27, -1.37, 7.54], [-1.43, -1.37, 7.54], [-11.39, -7.66, 7.52], [-14.24, -5.19, 7.68], [-2.85, -0.26, 7.72], [-5.69, -2.49, 7.68], [-2.85, -4.02, 9.04], [-11.39, -8.42, 9.26], [-5.69, -2.54, 10.41], [-8.54, -0.07, 10.42], [-12.8, -6.33, 10.36], [-4.28, -6.33, 10.36], [-2.85, -2.73, 10.37], [-5.7, -9.88, 10.44], [-11.39, -5.16, 10.37], [-14.23, -7.48, 10.36], [-11.39, -8.77, 11.86], [-2.85, -3.76, 11.86], [-14.23, -7.52, 13.29], [-11.39, -5.01, 13.29], [-4.27, -1.25, 13.29], [-1.42, -1.25, 13.29], [-11.39, -7.62, 13.29], [-2.85, -4.91, 13.29], [-2.85, -0.1, 13.29], [-5.69, -2.4, 13.29], [-2.85, -3.76, 14.71], [-5.69, -8.77, 14.71], [-5.69, -2.51, 16.13], [-8.54, 0.0, 16.13], [-12.81, -6.27, 16.13], [-4.27, -6.27, 16.13], [-2.85, -2.61, 16.13], [-5.69, -9.92, 16.13], [-11.39, -5.12, 16.13], [-14.23, -7.42, 16.13], [-5.69, -8.77, 17.56], [-2.85, -3.76, 17.56], [-14.23, -7.52, 18.98], [-5.69, -5.01, 18.98], [-4.27, -1.25, 18.98], [-1.42, -1.25, 18.98], [-11.39, -7.62, 18.98], [-2.85, -4.91, 18.98], [-2.85, -0.1, 18.98], [-5.69, -2.4, 18.98], [-2.84, -3.83, 20.46], [-5.69, -8.64, 20.51], [-5.69, -2.5, 21.68], [-14.24, -10.06, 21.88], [-12.79, -6.19, 21.79], [-4.26, -6.34, 21.72], [-2.87, -2.67, 21.89], [-5.69, -9.72, 22.0], [-11.39, -5.03, 21.82], [-14.17, -7.41, 21.77], [-5.69, -8.59, 23.45], [-2.89, -3.65, 23.43], [-14.16, -7.42, 24.5], [-5.71, -4.97, 24.27], [-4.42, -1.15, 25.11], [-1.44, -1.27, 24.74], [-11.39, -7.42, 24.23], [-3.01, -4.72, 24.9], [-2.91, -0.15, 24.66], [-5.7, -2.45, 25.73], [-5.69, -9.52, 25.91], [-5.69, -4.72, 36.13], [-3.78, -3.57, 33.42], [-3.83, -5.69, 30.39], [-3.66, -3.67, 26.9], [-9.48, -4.72, 36.13], [-7.58, -3.57, 33.42], [-7.54, -5.69, 30.34], [-7.75, -3.66, 26.9], [-13.28, -4.72, 36.13], [-11.37, -3.57, 33.42], [-11.35, -5.27, 30.41], [-11.4, -2.33, 27.3], [-15.17, -8.06, 36.13], [-13.27, -6.91, 33.42], [-13.23, -8.99, 30.62], [-13.06, -6.92, 28.01], [-7.58, -8.06, 36.13], [-5.68, -6.91, 33.42], [-5.68, -9.21, 30.19], [-5.69, -6.96, 27.37], [-11.38, -8.06, 36.13], [-9.48, -6.91, 33.42], [-9.51, -8.96, 30.63], [-9.76, -6.94, 27.98], [-7.58, -1.38, 36.13], [-5.68, -0.23, 33.42], [-5.67, -2.44, 30.6], [-5.68, -0.52, 27.91], [-11.38, -1.38, 36.13], [-9.48, -0.23, 33.42], [-9.22, -2.22, 30.23], [-14.52, -9.92, 27.23], [-3.79, -1.38, 36.13], [-1.89, -0.23, 33.42], [-2.12, -2.23, 30.23], [-8.23, -9.94, 27.23]], "largest_force_eV_per_A": 0.057}, "notes_on_the_results": {"warnings": ["BaCu₂O₂'s bare levels, and so the dipole, are those of its partly filled plane, and may be far from a real surface's. So may the line-up, where the crystals hardly bond.", "The Fermi level has reached r²SCAN's own conduction band, whose carriers hold it back, so the barriers are less sure. The edges are read just behind the relaxed atoms.", "The joined cell has rearranged, moving an atom of Pr in Pr by 1.2 Å, and another search could end elsewhere.", "Alone, the slab of BaCu₂O₂ has rearranged, moving an atom of Cu by 1.3 Å. Its bare levels are that slab's, and the work is measured against it.", "In the joined cell, through much of the slab of Pr, some distances between neighbours have changed by about 0.3 Å beyond any strain, so it may no longer have the structure that is named."]}, "run_times": ["structure search with the learned potential PET-MAD and D3 (176 atoms): 537 s on 16 vCPUs (AMD EPYC).", "r²SCAN+rVV10 potentials and edges of a bulk crystal in our DFT code (10 atoms): 6 s on 16 vCPUs (AMD EPYC).", "HSE06 band edges of a bulk crystal in our DFT code (10 atoms): 7 s on 16 vCPUs (AMD EPYC).", "r²SCAN+rVV10 relaxation of a slab in our DFT code, 2 runs (140 to 176 atoms): 159 to 1,636 s each on 16 vCPUs (AMD EPYC).", "r²SCAN+rVV10 single point of a slab in our DFT code (176 atoms): 351 s on 60 vCPUs (Intel Xeon).", "r²SCAN+rVV10 single point of a slab in our DFT code (140 atoms): 480 s on 16 vCPUs (Intel Xeon).", "r²SCAN+rVV10 relaxation of a slab in our DFT code (36 atoms): 150 s on 16 vCPUs (AMD EPYC).", "r²SCAN+rVV10 single point of a slab in our DFT code (36 atoms): 189 s on 16 vCPUs (Intel Xeon)."]}